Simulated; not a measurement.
{"series": "Ordered monolayers: R = phenyl; bare monoclinic WO₃(001); 1.84 molecules per nm²", "what_changes": "the head", "about": "These values are gathered from the members' own records, and the series may have further members that aren't given here. A pair of members is compared in the methods that have both. The methods disagree on it if two put it in opposite orders, each by more than any stated margin, and it's otherwise too close to tell if one is within that margin. Signs are counted likewise. A percentage is null where the mean size is within the margin. Agreement between methods doesn't show that they're right.", "quantities": [{"quantity": "the energy of the equation, per molecule, in eV", "methods_and_checks": ["Plane-wave PAW DFT in VASP 6.6.1, at 0 K with no vibrations. rev-vdW-DF2 relaxed the structures, and r²SCAN+rVV10, optB88-vdW and BEEF-vdW are single points on those. These calculations missed our marks against measured monolayers, as their changes of work function are off by 69 to 87%, mostly too negative, and their energies are unchecked. A second, harder search of 55 random layers found a packing over 0.1 eV lower for 3 of them, by up to 0.3 eV (16%). It moved their changes of work function, which depend strongly on the packing, by about 0.14 eV (12%) on average, and by up to 1.6 eV."], "members": [{"member": "R–COOH → RCOO* + H*", "note": "Protons moved as it relaxed. In each cell the molecules have given none to the face, where by the equation they give 1. The values are of the relaxed structure.", "rev-vdW-DF2": -1.39, "r²SCAN+rVV10": -1.53, "optB88-vdW": -1.58, "BEEF-vdW": -0.93}, {"member": "R–NH₂ → RNH₂*", "rev-vdW-DF2": -1.51, "r²SCAN+rVV10": -1.62, "optB88-vdW": -1.71, "BEEF-vdW": -1.04}, {"member": "R–OH → RO* + H*", "note": "Protons moved as it relaxed. In each cell the molecules have given none to the face, where by the equation they give 1. The values are of the relaxed structure.", "rev-vdW-DF2": -1.18, "r²SCAN+rVV10": -1.28, "optB88-vdW": -1.36, "BEEF-vdW": -0.77}, {"member": "R–PO(OH)₂ → RPO₃H* + H*", "note": "Protons moved as it relaxed. In each cell the molecules have given none to the face, where by the equation they give 1. The values are of the relaxed structure.", "rev-vdW-DF2": -2.21, "r²SCAN+rVV10": -2.36, "optB88-vdW": -2.44, "BEEF-vdW": -1.64}, {"member": "R–SH → RS* + H*", "note": "Protons moved as it relaxed. In each cell the molecules have given none to the face, where by the equation they give 1. The values are of the relaxed structure.", "rev-vdW-DF2": -1.05, "r²SCAN+rVV10": -1.12, "optB88-vdW": -1.25, "BEEF-vdW": -0.7}, {"member": "R–SO₃H → RSO₃* + H*", "note": "Protons moved as it relaxed. In each cell the molecules have given none to the face, where by the equation they give 1. The values are of the relaxed structure.", "rev-vdW-DF2": -1.43, "r²SCAN+rVV10": -1.56, "optB88-vdW": -1.67, "BEEF-vdW": -1.04}], "agreement": {"margin": 0.1, "all methods": {"on_each_member's_sign": {"agree": 6, "disagree": 0}, "on_each_pair's_order": {"agree": 11, "disagree": 0, "too_close_to_tell": 4}}, "r²SCAN+rVV10 against rev-vdW-DF2": {"on_each_member's_sign": {"agree": 6, "disagree": 0}, "on_each_pair's_order": {"agree": 12, "disagree": 0, "too_close_to_tell": 3}, "mean_difference": -0.117, "mean_absolute_difference_as_percent_of_the_mean_size": 8.0, "mean_absolute_difference_in_changes_between_members_as_percent_of_their_mean_size": 7.9}, "optB88-vdW against rev-vdW-DF2": {"on_each_member's_sign": {"agree": 6, "disagree": 0}, "on_each_pair's_order": {"agree": 13, "disagree": 0, "too_close_to_tell": 2}, "mean_difference": -0.207, "mean_absolute_difference_as_percent_of_the_mean_size": 14.1, "mean_absolute_difference_in_changes_between_members_as_percent_of_their_mean_size": 6.1}, "BEEF-vdW against rev-vdW-DF2": {"on_each_member's_sign": {"agree": 6, "disagree": 0}, "on_each_pair's_order": {"agree": 12, "disagree": 0, "too_close_to_tell": 3}, "mean_difference": 0.442, "mean_absolute_difference_as_percent_of_the_mean_size": 30.2, "mean_absolute_difference_in_changes_between_members_as_percent_of_their_mean_size": 20.4}}}, {"quantity": "the change of work function, in eV", "methods_and_checks": ["Plane-wave PAW DFT in VASP 6.6.1, at 0 K with no vibrations. rev-vdW-DF2 relaxed the structures, and r²SCAN+rVV10, optB88-vdW and BEEF-vdW are single points on those. These calculations missed our marks against measured monolayers, as their changes of work function are off by 69 to 87%, mostly too negative, and their energies are unchecked. A second, harder search of 55 random layers found a packing over 0.1 eV lower for 3 of them, by up to 0.3 eV (16%). It moved their changes of work function, which depend strongly on the packing, by about 0.14 eV (12%) on average, and by up to 1.6 eV."], "members": [{"member": "R–COOH → RCOO* + H*", "note": "Protons moved as it relaxed. In each cell the molecules have given none to the face, where by the equation they give 1. The values are of the relaxed structure.", "rev-vdW-DF2": -1.77, "r²SCAN+rVV10": -1.8, "optB88-vdW": -1.78, "BEEF-vdW": -1.75}, {"member": "R–NH₂ → RNH₂*", "rev-vdW-DF2": -1.06, "r²SCAN+rVV10": -1.05, "optB88-vdW": -1.07, "BEEF-vdW": -1.05}, {"member": "R–OH → RO* + H*", "note": "Protons moved as it relaxed. In each cell the molecules have given none to the face, where by the equation they give 1. The values are of the relaxed structure.", "rev-vdW-DF2": -0.95, "r²SCAN+rVV10": -0.93, "optB88-vdW": -0.96, "BEEF-vdW": -0.92}, {"member": "R–PO(OH)₂ → RPO₃H* + H*", "note": "Protons moved as it relaxed. In each cell the molecules have given none to the face, where by the equation they give 1. The values are of the relaxed structure.", "rev-vdW-DF2": -1.24, "r²SCAN+rVV10": -1.25, "optB88-vdW": -1.25, "BEEF-vdW": -1.25}, {"member": "R–SH → RS* + H*", "note": "Protons moved as it relaxed. In each cell the molecules have given none to the face, where by the equation they give 1. The values are of the relaxed structure.", "rev-vdW-DF2": -1.2, "r²SCAN+rVV10": -1.2, "optB88-vdW": -1.2, "BEEF-vdW": -1.18}, {"member": "R–SO₃H → RSO₃* + H*", "note": "Protons moved as it relaxed. In each cell the molecules have given none to the face, where by the equation they give 1. The values are of the relaxed structure.", "rev-vdW-DF2": -1.44, "r²SCAN+rVV10": -1.45, "optB88-vdW": -1.45, "BEEF-vdW": -1.44}], "agreement": {"margin": 0.3, "all methods": {"on_each_member's_sign": {"agree": 6, "disagree": 0}, "on_each_pair's_order": {"agree": 7, "disagree": 0, "too_close_to_tell": 8}}, "r²SCAN+rVV10 against rev-vdW-DF2": {"on_each_member's_sign": {"agree": 6, "disagree": 0}, "on_each_pair's_order": {"agree": 7, "disagree": 0, "too_close_to_tell": 8}, "mean_difference": -0.00333, "mean_absolute_difference_as_percent_of_the_mean_size": 1.0, "mean_absolute_difference_in_changes_between_members_as_percent_of_their_mean_size": 6.1}, "optB88-vdW against rev-vdW-DF2": {"on_each_member's_sign": {"agree": 6, "disagree": 0}, "on_each_pair's_order": {"agree": 7, "disagree": 0, "too_close_to_tell": 8}, "mean_difference": -0.00833, "mean_absolute_difference_as_percent_of_the_mean_size": 0.7, "mean_absolute_difference_in_changes_between_members_as_percent_of_their_mean_size": 0.9}, "BEEF-vdW against rev-vdW-DF2": {"on_each_member's_sign": {"agree": 6, "disagree": 0}, "on_each_pair's_order": {"agree": 7, "disagree": 0, "too_close_to_tell": 8}, "mean_difference": 0.0117, "mean_absolute_difference_as_percent_of_the_mean_size": 1.2, "mean_absolute_difference_in_changes_between_members_as_percent_of_their_mean_size": 5.1}}}]}